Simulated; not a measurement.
{"formula": "AlCmO3", "space_group": "R-3c", "property": "altermagnetism and spin splitting", "method": {"name": "r²SCAN", "program": "dft", "known_error": "Its classing of a given order agreed with a second analysis for all 137 antiferromagnets in our tests, so it is as sure as the calculated order and structure."}, "notes": ["In the calculated order, spins are opposed in all of the Cm–Cm pairs at 3.75 Å and in none at 5.28 Å. The real crystal's pattern can be another.", "The values leave out spin–orbit coupling.", "The remaining notes are on the crystal's structure and ground state.", "Nearly all the compounds of Cm from which the hull is built are copies of like elements' compounds, so a missing competing phase is likelier than usual.", "The gap in r²SCAN is typically 20 to 30% too narrow, by our tests.", "With spin–orbit coupling a gap in r²SCAN is usually too narrow, so it needn't be nearer the real one than the gap without.", "r²SCAN can choose the wrong magnetic order, or give one to a crystal that really has none."], "structure": {"cell": {"a": 5.333, "c": 12.881}, "sites": [["Al", "6b", 0, 0, 0], ["Cm", "6a", 0, 0, 0.25], ["O", "18e", 0.4444, 0, 0.25]], "relaxed_in": "r²SCAN", "starting_structure": "a guess, made by putting other elements into another crystal's structure, with its cell estimated from like compounds, by learned potentials and a fit to DFT's volumes"}, "values": {"is_altermagnet": false, "largest_spin_moment_within_a_sphere_μB": 6.44}, "ground_state": {"method": "r²SCAN", "program": "dft", "energy_above_hull_meV_per_atom": 0, "magnetic_order": "antiferromagnetic"}, "notes_on_the_results": {"notes": ["It isn't an altermagnet, since an inversion takes one spin's atoms to the other's, which makes the two spins' bands the same at every k-point. None of the orders that were searched is one."]}}